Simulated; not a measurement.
{"formula": "CsGeAsCl6", "space_group": "P312", "property": "band gap", "method": {"name": "HSE06, without phonons or spin–orbit coupling, but for the values that name the coupling", "program": "dft", "known_error": "In our tests on 150 semiconductors to which it gave 1 to 4 eV, HSE06 missed the measured gap by 0.3 eV on average, and was up to about 1 eV too narrow in ionic ones."}, "notes": ["HSE06's band edges were sought on its k-mesh, at points where the ground state's bands lie at or near their edges, and where its own levels pointed to a narrower gap. So a place that symmetry doesn't fix is usually taken from those bands, and is only rough.", "In our tests on 16 gaps under 4 eV, HSE06 with the coupling was 0.2 eV narrower than measured on average, and it can be 1 eV narrower in an ionic crystal.", "Coordinates of k are in the reciprocal axes of the conventional cell."], "values": {"band_gap_eV": 3.85, "gap_type": "indirect", "valence_top_at": "near k = (0.17, 0.17, 0.5)", "conduction_bottom_at": "A", "least_direct_gap_eV": 3.92, "least_direct_gap_at": "A", "band_gap_with_spin_orbit_eV": 3.8}, "structure": {"cell": {"a": 6.649, "c": 7.763}, "sites": [["Cs", "1a", 0, 0, 0], ["Ge", "1d", "1/3", "2/3", 0.5], ["As", "1f", "2/3", "1/3", 0.5], ["Cl", "6l", 0.3748, 0.018, 0.6906]], "relaxed_in": "r²SCAN+rVV10", "starting_structure": "a guess, made by putting other elements into a known structure and scaling its cell"}, "ground_state": {"method": "r²SCAN+rVV10", "program": "dft", "energy_above_hull_meV_per_atom": 156, "band_gap_eV": 3.2, "magnetic_order": "none"}, "notes_on_the_results": {"notes": ["The gap with spin–orbit coupling is HSE06's, less the 0.05 eV that the coupling takes from the gap in r²SCAN on this structure."]}, "run_times": {"this_property": ["HSE06 single point with band energies (9 atoms, 3×3×3 k-mesh, bands at 5 k-points): 35 s on 16 vCPUs (Intel Xeon).", "r²SCAN single point, 2 runs (9 atoms): 11 s (48 k-points) and 20 s (150 k-points) on 4 vCPUs (Intel Xeon).", "r²SCAN single point with band energies, 2 runs (9 atoms, 48 k-points): 8 s (bands at 14 k-points) and 22 s (bands at 34 k-points) on 4 vCPUs.", "r²SCAN+SOC single point with band energies (9 atoms, 48 k-points, with a search for the band edges over many further k-points): 20 s on 16 vCPUs (Intel Xeon).", "Together these used 19 vCPU-minutes.", "Of these, the runs added for a study of the band edges with spin–orbit coupling (methods run: r²SCAN, r²SCAN+SOC) used 9.4 vCPU-minutes.", "A calculation may also rest on runs that weren't added for it."]}}